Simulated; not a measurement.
{"property": "how strain changes a point defect's energies", "host": "wurtzite GaN", "formula": "GaN", "defect": "Mg on a site of Ga paired with an interstitial Be", "symbol": "Mg_Ga–Be_i", "method": "Plane-wave PAW DFT, in a supercell of 156 sites with one k-point away from Γ, Gaussian smearing of 0.01 eV and no symmetry, at 0 K and without vibrations, dispersion or spin–orbit coupling. Each charge starts from its own lowest site, structure and spin, which a search of many sites, rebonded shapes and random moves had found in r²SCAN and HSE06, without strain and with an older build. HSE06 relaxed the atoms to 0.005 eV/Å without strain, and to 0.01 at each strain of the series. DD-r²SCAN and r²SCAN each moved the atoms again, without strain. Each method has its own lattice and elastic constants, and its cutoff's middle is 510 eV in HSE06, 570 eV in DD-r²SCAN and 570 eV in r²SCAN. DD-r²SCAN is a dielectric-dependent global hybrid on r²SCAN, whose 18.4% of exact exchange is the inverse of r²SCAN's optical permittivity. G₀W₀ gives only the slope of the host's gap, on r²SCAN's orbitals and lattice and among 6×6×2 k-points, and warned that its gap or screening isn't converged. Each relaxed cell was searched for lower electronic states. A strained one starts from the unstrained structure and magnetic order, so another form may come lower under strain. Dipoles come from the stress less the perfect supercell's, averaged over the defect's own symmetry. Charged formation energies have Kumagai and Oba's correction, with r²SCAN's static permittivity and its slope in the strain. Their dipoles take the band edge's own slope, in place of the program's estimated offset.", "known_error": "Against measurements, and as a share of their mean size, HSE06 missed the volumes of 12 dopants in Si, Ge, GaAs and diamond by 20% on average, the pressure shifts of 16 levels in Si, Ge, GaAs and InP by 19%, and the traceless dipoles of 6 defects in Si and diamond by 26%, with every clear sign right. Most of those levels' shifts are largely the band's own. No other host was checked, and so no oxide or nitride.", "definitions": "Strain and stress are positive in tension. The conventional cell's a lies along x and its b in the plane of x and y, and tensors are listed as xx, yy, zz, yz, xz and xy. The elastic dipole is minus the formation energy's slope in the strain, with the atoms' chemical potentials fixed. The relaxation volume is that energy's slope in the pressure, where 1 Å³ is 6.24 meV/GPa. It's the crystal's change of volume at a fixed number of sites. An atom's listed neighbours are only its nearest, and may leave out bonds that are over about a tenth longer. A charged defect's values depend on where its electrons go, and have the Fermi level tied to the valence band's top unless they name the conduction band. Where a strain splits either edge, dipoles and slopes take its mean, while the series takes the highest valence state and the lowest conduction one. Under biaxial strain the crystal is a film on the named plane with a free face, and under uniaxial stress a bar along the named direction with free sides, both by linear elasticity. Slopes are for the printed orientation under each equivalent plane or direction. The series takes at each sign the one that lowers the energy most, as if the defect could turn. The values hold only for the printed form and its copies under the host's symmetry. Any form on an unlike site or along an unlike bond (basal instead of along c, or the reverse) wasn't strained, though it can lie close in energy and have slopes of the other sign.", "notes": [], "host_crystal": {"space_group": "P6_3mc", "a_b_c_Å": {"HSE06": [3.185, 3.185, 5.178], "DD-r²SCAN": [3.171, 3.171, 5.157], "r²SCAN": [3.184, 3.184, 5.184]}, "volume_per_atom_Å3": {"HSE06": 11.37, "DD-r²SCAN": 11.23, "r²SCAN": 11.38}, "bulk_modulus_GPa": {"HSE06": 199, "DD-r²SCAN": 209, "r²SCAN": 196}, "elastic_constants_in_HSE06_GPa": {"C11": 368, "C12": 134, "C13": 96, "C33": 402, "C44": 101, "C66": 117}, "band_gap_eV": {"HSE06": 3.22, "DD-r²SCAN": 3.81, "r²SCAN": 2.37}, "gap_under_pressure_meV_per_GPa": {"HSE06": 38.6, "DD-r²SCAN": 37.6, "r²SCAN": 35.7, "G₀W₀": 46.2}, "dipole_to_add_per_unit_charge_for_the_conduction_band_in_HSE06_eV": [5.9, 5.9, 11.2, 0.0, 0.0, 0.0]}, "states": [{"charge": 1, "net_spin_μB": 0, "structure_in_HSE06": {"point_group_within_0.1_Å": "m", "in_words": "One Be lies between the sites, with 3 N at 1.66 to 1.71 Å, 2 Ga at 2.26 Å and 1 Mg at 2.26 Å. One Mg has 4 N at 1.95 to 2.12 Å and 1 Be at 2.26 Å, and lies 0.28 Å from a site of Ga, which in the perfect crystal has 4 neighbours at a mean 1.95 Å.", "nearest_atoms_Å": ["Mg -0.89 0.51 0.48", "Be 0.89 -0.51 -0.48", "N -0.50 -1.41 -0.32", "N 0.97 1.14 -0.32", "N 2.36 -1.36 -0.30", "N -2.42 1.40 -0.34", "N -0.68 0.40 2.45", "Ga 0.91 -2.56 0.46", "Ga 2.68 0.50 0.46"]}, "Bader_charges_and_volumes_in_HSE06": "Be +1.69 e and 1.6 Å³; Mg +1.68 e and 5.0 Å³; the perfect host's Ga +1.69 e and 9.1 Å³; the perfect host's N -1.69 e and 13.7 Å³", "elastic_dipole_eV": {"HSE06": [8.7, 7.3, 11.6, -0.1, 0.1, -1.2], "DD-r²SCAN": [9.2, 7.9, 12.0, -0.1, 0.1, -1.2], "r²SCAN": [9.2, 7.9, 11.8, 0.0, 0.1, -1.2]}, "relaxation_volume_Å3": {"HSE06": 7.4, "DD-r²SCAN": 7.5, "r²SCAN": 7.9}, "relaxation_volume_with_the_Fermi_level_at_the_conduction_band_Å3": {"HSE06": 13.6, "DD-r²SCAN": 13.5, "r²SCAN": 13.6}, "slopes_of_the_formation_energy": {"meV_per_%_of_biaxial_strain": {"(0 0 1)": {"HSE06": -104, "DD-r²SCAN": -112, "r²SCAN": -115}}, "meV_per_%_of_strain_under_uniaxial_stress": {"[1 0 0], [0 1 0]": {"HSE06": -44, "DD-r²SCAN": -47, "r²SCAN": -48}, "[1 1 0]": {"HSE06": -17, "DD-r²SCAN": -20, "r²SCAN": -21}}}}], "agreement_of_the_methods": "Each of the defect's volumes and slopes has 3 methods. Of the 5 that aren't close to zero, they agree on every sign, and their range is a median 8% of the largest size.", "series_in_HSE06": {"hydrostatic_pressure": {"volume_change_%": [-1.5, 0.0, 1.5], "pressure_GPa": [3.09, 0.0, -2.88], "band_gap_eV": [3.341, 3.225, 3.11], "charge_+1": {"change_in_formation_energy_meV": [139, 0, -137], "the_same_at_the_conduction_band_meV": [255, 0, -252], "mean_distance_from_Be_to_its_3_nearest_N_Å": [1.671, 1.677, 1.683], "mean_distance_from_Mg_to_its_4_nearest_N_Å": [2.031, 2.042, 2.053]}}, "biaxial_strain_on_(0 0 1)": {"strain_%": [-2.0, -1.0, 0.0, 1.0, 2.0], "stress_GPa": [-9.77, -4.71, 0.0, 4.37, 8.4], "volume_change_per_unit_strain": 1.52, "band_gap_eV": [3.321, 3.282, 3.225, 3.094, 2.944], "rise_of_the_valence_top_beyond_its_mean_slope_meV": [15, 4, 0, 62, 137], "charge_+1": {"change_in_formation_energy_meV": [209, 104, 0, -46, -87], "the_same_at_the_conduction_band_meV": [305, 161, 0, -177, -368], "mean_distance_from_Be_to_its_3_nearest_N_Å": [1.656, 1.667, 1.677, 1.687, 1.696], "mean_distance_from_Mg_to_its_4_nearest_N_Å": [2.022, 2.032, 2.042, 2.053, 2.063]}}, "uniaxial_stress_along_[1 0 0]_unless_another_is_named": {"strain_%": [-1.0, 0.0, 1.0], "stress_GPa": [-3.15, 0.0, 3.02], "volume_change_per_unit_strain": 0.52, "band_gap_eV": [3.206, 3.225, 3.166], "rise_of_the_valence_top_beyond_its_mean_slope_meV": [39, 0, 36], "charge_+1": {"direction": ["[1 1 0]", null, "[1 0 0]"], "change_in_formation_energy_meV": [56, 0, -10], "the_same_at_the_conduction_band_meV": [37, 0, -69], "mean_distance_from_Be_to_its_3_nearest_N_Å": [1.674, 1.677, 1.68], "mean_distance_from_Mg_to_its_4_nearest_N_Å": [2.04, 2.042, 2.046]}}}, "run_times": ["HSE06 relaxation and search for lower states of the perfect supercell, in the DFT code (156 atoms): 30 s on one H200.", "HSE06 relaxation and search for lower states, in the DFT code (157 atoms): 33 s on one H100.", "HSE06 relaxations and searches for lower states under strain of the perfect supercell, in the DFT code, 3 runs (156 atoms): 46 to 88 s each on one H200.", "HSE06 relaxations and searches for lower states under strain of the perfect supercell, in the DFT code (156 atoms): 52 s on one H100.", "HSE06 relaxations and searches for lower states under strain, in the DFT code (157 atoms): 191 s on one H100.", "DD-r²SCAN relaxation and search for lower states of the perfect supercell, in the DFT code (156 atoms): 40 s on one H200.", "DD-r²SCAN relaxation and search for lower states, in the DFT code (157 atoms): 47 s on one H100.", "r²SCAN relaxation and search for lower states of the perfect supercell, in the DFT code (156 atoms): 181 s on 8 vCPUs (AMD EPYC).", "r²SCAN relaxation and search for lower states, in the DFT code (157 atoms): 264 s on 8 vCPUs (AMD EPYC 9755)."]}